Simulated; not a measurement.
{"property": "energy of slip along a plane", "host": "W", "host_structure": "bcc", "slip": "slip by [0 0 1] on (1 1 0)", "series": ["The slip by [0 0 1] on (1 1 0) in bcc crystals", "Slip in bcc W"], "definition": "It's the generalised stacking-fault energy: the excess over the perfect crystal, for each unit of area, as the crystal above a plane slips on that below. Its highest value is the unstable fault energy, and isn't a dislocation's Peierls barrier. On the straight path the atoms and the cell relax only along the normal. Its second half mirrors its first. On the free path they also relax sideways, at right angles to the vector. No atom relaxes along the vector, and the plane keeps its smallest cell, so a lower route may exist.", "method": "r²SCAN, with plane waves and PAW, in a leaning periodic cell of 10 atoms with no vacuum, and one slip plane in its 22 Å. The learned potential PET-MAD mapped 121 shifts, up to 1.1 Å to either side of the straight path. Its lowest route gave the free path's starts. The plane waves faded out smoothly about a cutoff of 330 eV, with Gaussian smearing of 0.2 eV, and energies are taken to zero width. It was relaxed on 17×17×2 (generalised) k-points, and its energy is on 31×31×4 (generalised). The DFT code's search for lower electronic states ran on each final structure, and included magnetic ones. PBEsol, RPBE and LDA repeated the highest points as single points on r²SCAN's structures, at 330, 330 and 330 eV. The structures were scaled by 0.995 for PBEsol, 1.009 for RPBE and 0.989 for LDA, which brings the pure host to that functional's own volume. There is no spin–orbit coupling, and no vibration or temperature. Neighbours are listed out to 3.35 Å, or to 1.22 times the nearest one's distance if that is more.", "known_errors": "The energy of slip hasn't been checked against measurements. Cells half as long again moved six curves' tops by 0.3% on average. A search on a wider grid, with about four times the points, found no lower unbroken path for any of 20 curves drawn at random.", "geometry_r2SCAN": {"vector_in_the_printed_cells_ang": [-1.83, -2.587, 0.0], "its_length_ang": 3.169, "gap_between_the_atomic_planes_ang": 2.241}, "straight_path": {"highest_energy_mJ_per_m2": {"r2SCAN": 3638, "PBEsol": 3465, "RPBE": 3266, "LDA": 3431}, "agreement": "The methods agree on the sign. They span 372, or 11% of their mean size.", "its_share_of_the_vector": 0.5, "steepest_slope_r2SCAN_GPa": 35.52, "curve_r2SCAN": {"share_of_the_vector": [0.083, 0.167, 0.25, 0.333, 0.417, 0.5], "energy_mJ_per_m2": [254, 926, 1827, 2724, 3389, 3638], "restoring_stress_GPa": [18.56, 31.15, 35.51, 30.86, 18.18, 0.0], "expansion_along_the_normal_ang": [0.03, 0.11, 0.2, 0.28, 0.34, 0.35], "shortest_distance_across_the_plane_ang": ["W–W 2.63", "W–W 2.57", "W–W 2.56", "W–W 2.58", "W–W 2.60", "W–W 2.61"]}, "at_the_highest_point_r2SCAN": {"on_the_coarser_mesh_mJ_per_m2": 3614, "nearest_inequivalent_atoms": [{"element": "W", "height_ang": -3.55, "neighbours_ang": "2 W at 2.736, 6 W at 2.744, 2 W at 3.162, 4 W at 3.169", "bader_charge_e": 0.04}, {"element": "W", "height_ang": -1.31, "neighbours_ang": "1 W at 2.611, 6 W at 2.744, 4 W at 3.169", "bader_charge_e": -0.04}], "cell_ang": [[2.744, 0.0, 0.0], [-0.915, 2.587, 0.0], [-0.915, -1.294, 22.762]], "atoms_ang": ["W 0.915 1.294 1.085", "W 0.000 0.000 3.327", "W 0.915 1.294 5.568", "W 0.000 0.000 7.799", "W 0.915 1.294 10.040", "W 0.915 1.294 12.651", "W 0.000 0.000 14.893", "W 0.915 1.294 17.124", "W 0.000 0.000 19.365", "W 0.915 1.294 21.607"]}}, "free_path": "It leapt 2.2 Å sideways between two points, past a ridge that wasn't calculated, so it gives no barrier.", "perfect_crystal_r2SCAN": {"space_group": "Im-3m (229)", "unstrained_cell_to_which_the_indices_refer": {"a_ang": 3.169, "b_ang": 3.169, "c_ang": 3.169, "alpha": 90.0, "beta": 90.0, "gamma": 90.0}, "bulk_modulus_at_fixed_shape_and_sites_GPa": 319, "atoms": [{"element": "W", "neighbours_ang": "8 W at 2.744, 6 W at 3.169", "bader_charge_e": 0.0}]}, "run_times": ["r²SCAN relaxation of the perfect crystal, in the DFT code (1 atoms): 11 s on 8 vCPUs (AMD EPYC).", "a search of paths of slip on the learned potential PET-MAD (6 atoms): 18 s on 16 vCPUs (Intel Xeon).", "r²SCAN single points of the perfect crystal, in the DFT code (10 atoms): 86 s on 8 vCPUs (AMD EPYC).", "r²SCAN relaxations and single points along a slip, in the DFT code, 3 runs (10 atoms): 241 to 1,826 s each on 16 vCPUs (AMD EPYC).", "PBEsol search for the perfect crystal's volume, in the DFT code (1 atoms): 5 s on 8 vCPUs (AMD EPYC).", "PBEsol single points on r²SCAN's structures, in the DFT code (10 atoms): 104 s on 16 vCPUs (AMD EPYC).", "RPBE search for the perfect crystal's volume, in the DFT code (1 atoms): 5 s on 8 vCPUs (AMD EPYC).", "RPBE single points on r²SCAN's structures, in the DFT code (10 atoms): 120 s on 16 vCPUs (AMD EPYC).", "LDA search for the perfect crystal's volume, in the DFT code (1 atoms): 5 s on 8 vCPUs (AMD EPYC).", "LDA single points on r²SCAN's structures, in the DFT code (10 atoms): 99 s on 16 vCPUs (AMD EPYC)."]}